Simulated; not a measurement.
{"series": "Local modes of B_Si–O_i in 4H-SiC, by charge", "what_changes": "the charge", "about": "These values are gathered from the members' own records, and the series may have further members that aren't given here. A pair of members is compared in the methods that have both. The methods disagree on it if two put it in opposite orders, each by more than any stated margin, and it's otherwise too close to tell if one is within that margin. Signs are counted likewise. A percentage is null where the mean size is within the margin. Agreement between methods doesn't show that they're right.", "quantities": [{"quantity": "the harmonic wavenumber of the highest local vibrational mode of the defect's light atoms and their neighbours, in cm⁻¹", "methods_and_checks": ["Plane-wave PAW DFT in VASP, by finite displacements, in cells of 64 to 224 sites. Each method relaxes the defect itself, on one fixed lattice. A mode counts as local only outside the host's phonon bands, so a defect with none may still vibrate faster than one whose mode lies in a gap between them. Another method's value is for the mode that is highest in r²SCAN, though it may not be that method's own highest. It's r²SCAN's value times their ratio, which may be from a smaller cell or fewer k-points. A small v is a vacancy. For modes of heavier atoms, r²SCAN passed a check against 45 measured lines in semiconductors, with none in an oxide. It found no mode for one. Its harmonic values of the rest were 2.0% off on average and 9% at worst, and its changes between defects in one host were 8% off, with the right sign in 269 of the 270 that were over 3%. HSE06 was about 2% off, and PBEsol and RPBE 3 to 4% too low."], "members": [{"member": "-1", "note": "In r²SCAN it lies 28% above the host's phonon bands. The light atom with the largest share is O (57%), which is nearest to C at 1.42 Å and B at 1.43 Å.", "r²SCAN": 1224.0, "HSE06": 1278.0, "PBEsol": 1213.0, "RPBE": 1196.0}, {"member": "0", "note": "In r²SCAN it lies 28% above the host's phonon bands. The light atom with the largest share is B (51%), which is nearest to O at 1.37 Å and C at 1.59 Å.", "r²SCAN": 1226.0, "HSE06": 1260.0, "PBEsol": 1200.0, "RPBE": 1189.0}], "agreement": {"margin": 10.0, "all methods": {"on_each_member's_sign": {"agree": 2, "disagree": 0}, "on_each_pair's_order": {"agree": 0, "disagree": 0, "too_close_to_tell": 1}}, "HSE06 against r²SCAN": {"on_each_member's_sign": {"agree": 2, "disagree": 0}, "on_each_pair's_order": {"agree": 0, "disagree": 0, "too_close_to_tell": 1}, "mean_difference": 44.0, "mean_absolute_difference_as_percent_of_the_mean_size": 3.6, "mean_absolute_difference_in_changes_between_members_as_percent_of_their_mean_size": null}, "PBEsol against r²SCAN": {"on_each_member's_sign": {"agree": 2, "disagree": 0}, "on_each_pair's_order": {"agree": 0, "disagree": 0, "too_close_to_tell": 1}, "mean_difference": -18.5, "mean_absolute_difference_as_percent_of_the_mean_size": 1.5, "mean_absolute_difference_in_changes_between_members_as_percent_of_their_mean_size": null}, "RPBE against r²SCAN": {"on_each_member's_sign": {"agree": 2, "disagree": 0}, "on_each_pair's_order": {"agree": 0, "disagree": 0, "too_close_to_tell": 1}, "mean_difference": -32.5, "mean_absolute_difference_as_percent_of_the_mean_size": 2.7, "mean_absolute_difference_in_changes_between_members_as_percent_of_their_mean_size": null}}}]}